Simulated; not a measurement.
{"formula": "RbAuBr6", "space_group": "P-1", "property": "orbital make-up of the electronic states", "method": {"name": "r²SCAN+rVV10, with Löwdin's projections of the states", "program": "our DFT code", "known_error": "In our tests on 61 crystals, our DFT code and VASP agreed within 0.05 eV on a centre and 1 point on a share nine times in ten, but another choice of orbitals often changes a share by 10 to 60% of itself, and typically moves a centre by 0.1 eV, or by 0.3 for an early metal's d and 0.7 for a metal's p."}, "notes": ["Our DFT code projects the states on free atoms' orbitals, made orthogonal by Löwdin's method, and our own script averages over energy, so counts and shares are approximate.", "A shell's centre is the mean energy of the middle 80% of its filled states, over all its element's atoms, and its marks are the means around their 10% and 90% points. Its count includes its share of the bonds, so a formally empty shell has one too.", "Energies are from the valence-band top, and states are counted down to −12 eV, or −17 for Rb 4p and Br 4p. A shell may have gaps between its marks, so its centre is a mean and needn't be a level. Weight in a distant band can pull a mark far out, and the centre too.", "The shares of the highest filled and the lowest empty state are means over any states that are degenerate with them. Those within 0.3 eV can differ, since a flatter band nearby can outweigh that state.", "The rest of the states lies in shells that aren't named, such as most elements' outer s, or in no orbital, as between the atoms. Most metals' empty p shells aren't projected on, so their neighbours' counts and shares take in part of that weight.", "These states are calculated without spin–orbit coupling, which would split Au 5d, Br 4p and Rb 4p.", "The remaining notes are on the crystal's structure and ground state.", "In our tests on compounds of Rh, Ir, Pd, Pt or Au with oxygen or a halogen, the gap in r²SCAN+rVV10 was typically 30 to 50% narrower than HSE06's, which may itself be too wide."], "structure": {"cell": {"a": 5.228, "b": 7.036, "c": 7.678, "alpha": 99.34, "beta": 94.42, "gamma": 107.73}, "sites": [["Rb", "1a", 0, 0, 0], ["Au", "1f", 0.5, 0, 0.5], ["Br", "2i", 0.2057, 0.5699, 0.1041], ["Br", "2i", 0.2793, 0.2366, 0.6384], ["Br", "2i", 0.3891, 0.7965, 0.7301]], "relaxed_in": "r²SCAN+rVV10", "starting_structure": "a guess, made by putting other elements into another crystal's structure, and relaxing or resizing it with learned potentials"}, "values": {"filled_shells": {"Rb 4p": {"electrons_per_atom": 6.0, "centre_eV": -9.32, "lower_mark_eV": -9.4, "upper_mark_eV": -9.3}, "Au 5d": {"electrons_per_atom": 9.2, "centre_eV": -3.9, "lower_mark_eV": -5.3, "upper_mark_eV": -1.6}, "Br 4p": {"electrons_per_atom": 5.3, "centre_eV": -1.76, "lower_mark_eV": -4.5, "upper_mark_eV": -0.4}}, "shares_within_0.3_eV_of_the_valence_band_top_percent": {"Br 4p": 97, "Au 5d": 2, "the rest": 1}, "shares_within_0.3_eV_of_the_conduction_band_bottom_percent": {"Br 4p": 69, "Au 5d": 27, "the rest": 4}, "shares_of_the_highest_filled_state_percent": {"Br 4p": 97, "Au 5d": 2, "the rest": 1}, "shares_of_the_lowest_empty_state_percent": {"Br 4p": 68, "Au 5d": 28, "the rest": 4}}, "ground_state": {"method": "r²SCAN+rVV10", "program": "our DFT code", "energy_above_hull_meV_per_atom": 7, "magnetic_order": "none"}, "notes_on_the_results": {"notes": ["The highest energy at which Rb 4p holds most of the states is −9.28 eV, and the next band begins 3.70 eV above that."]}, "run_times": {"this_property": ["Our DFT code, r²SCAN+rVV10 single point with density of states (8 atoms, 80 k-points, 792-point k-mesh for the density of states): 19 s on 16 vCPUs (AMD EPYC)."]}}